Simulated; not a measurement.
{"material": "P4/nmm HfSiS(001) on I-42d AgGaS₂(103)", "family": "metals on semiconductors and insulators", "design": {"substrate": "AgGaS2", "film": "HfSiS", "fit": 1}, "method": "One abrupt interface between two stoichiometric slabs in vacuum, at 0 K, with the film strained to the substrate. Indices are on the axes of each space group's standard setting. Each crystal was relaxed beforehand in r²SCAN+rVV10 in VASP. The learned potential PET-MAD ranked its faces and endings, and with D3 chose the arrangement, and but for magnetic metals and some other magnets set the film's thinning and inner displacements and each slab's far face, which DFT holds as they are. r²SCAN+rVV10 in our DFT code (PAW, 480 eV, dipole correction) relaxed up to 6 Å on each side of the interface, and the same atoms of each slab alone, for up to three pairs of endings. The values are those of the pair with the highest work of separation less the cost of its two cuts, which is the potential's less what the bare slabs gain in DFT. Band edges are those of the unstrained bulk crystals in HSE06, plus any spin–orbit shift from r²SCAN in VASP, lined up by the atoms' potentials in each slab's middle, and followed to the interface along any field there.", "check_against_measurements": {"summary": "The barriers were compared with published measurements on 249 pairs, whatever face was measured and with a pair's two barriers related by its measured gap, and were 0.45 eV off for electrons and 0.53 for holes (root mean square), with the largest misses on wide gaps. Their differences between two substrates under one metal beat predicting none, though for electrons only narrowly without the gaps of over 5 eV, but those between two metals on one substrate didn't: they were 0.44 eV off against 0.38, though 70% of those measured at 0.2 eV or more had the right sign. The works were compared with those of 62 pairs, mostly from liquid drops on ceramics or glass and then raised by 28% (the median by which the solid metals' calculated surface energies exceed their liquids' measured surface tensions), and were 0.76 J/m² too high on average, most of all on nitrides, SiC and diamond, and their differences were worse than predicting none (1.04 against 0.54 J/m²). The dipole is unchecked. Where two metals' barriers were calculated to differ by 0.65 eV or more, the measured difference was typically a third of that, so a ranking of metals is the calculation's, and may not hold in real contacts. The 25 electron barriers that were calculated at 0.6 eV or less, with 1.5 eV or more for holes, were 0.5 eV too low on average. About a fifth of the library was added after this comparison: most of its magnets, ordered alloys and semimetals, every crystal of over 24 atoms, and those with Pr, Nd or a noble gas. Eleven electron barriers with those metals, seven of them Cr's, were then 0.77 eV off, or 0.43 without Cr on BN, which was 2.2 eV too low. Three more were stopped unfinished.", "properties": {"electron barrier": {"bar": "missed, with an error in a change of substrate of 0.63 eV, against a bar of 0.40 and 1.31 for predicting no change", "least_change_taken_as_resolved": "0.65 eV"}, "hole barrier": {"bar": "missed, with an error in a change of substrate of 0.80 eV, against a bar of 0.40 and 1.71 for predicting no change", "least_change_taken_as_resolved": "0.8 eV"}}, "failed": {"a barrier's change between two metals on one substrate": "an error of 0.44 eV, against a bar of 0.40 and 0.38 for predicting no change", "work of separation": "an error in a change of 1.04 J/m², against a bar of 0.45 and 0.54 for predicting no change"}}, "known_limit": "Against measurements of liquid metals on crystals with a gap, this method's works of separation did worse than predicting no change. They are those of ideal, clean faces, and can be many times the measured ones, above all on diamond, SiC and nitrides. Our DFT code often warns that a k-mesh, which is shifted off Γ, lacks the crystal's symmetry. For 107 bulk crystals with that warning, the HSE06 gaps were within 0.1 eV of VASP's. Its effect on the slabs is untested.", "warnings": ["Nothing tests how far the two crystals would react in time, or whether this interface could be grown. Other faces, endings or oxygen contents can give very different values."], "caution": "Some of these results are doubtful; see the notes after them.", "substrate": {"formula": "AgGaS2", "space_group": "I-42d", "lattice_lengths_A": [5.735, 5.735, 10.313], "face": "(103)", "cells_in_the_ending": 1, "outer_planes_before_relaxing": "S, Ga at 0.5 Å, S at 0.8 Å, Ga at 1.2 Å", "on_the_relaxed_bare_face": "each element's outermost atom lies at a depth of 0.0 Å for S, 1.2 Å for Ga and 2.0 Å for Ag", "hse06_gap_eV": 2.27, "r2scan_rvv10_gap_without_spin_orbit_coupling_eV": 1.56, "spin_orbit_coupling_included": true, "bare_ionisation_energy_eV": 7.13, "bare_electron_affinity_eV": 4.86}, "film": {"formula": "HfSiS", "space_group": "P4/nmm", "lattice_lengths_A": [3.515, 3.515, 7.999], "face": "(001)", "cells_in_the_ending": 1, "outer_planes_before_relaxing": "S, Hf at 0.9 Å", "on_the_relaxed_bare_face": "each element's outermost atom lies at a depth of 0.0 Å for S, 1.0 Å for Hf and 3.1 Å for Si", "note": "The lattice lengths are the unstrained crystal's, and the bare levels the strained film's.", "bare_work_function_eV": 4.74}, "fit": "9 cells of HfSiS(001) on 2 of AgGaS₂(103), with [100] along [3-1-1], in 115.0 Å² and 236 atoms; the film is strained by +5.0% and −1.5% in the plane and −1.0% along its normal", "values": {"electron_barrier_eV": 0.31, "hole_barrier_eV": 1.96, "work_of_separation_J_per_m2": 0.37, "shortest_distance_across_A": 2.35, "interface_dipole_eV": -0.43}, "standard_errors": {}, "definitions": {"electron_barrier_eV": "The substrate's conduction edge less the Fermi level.", "hole_barrier_eV": "The Fermi level less the substrate's valence edge.", "work_of_separation_J_per_m2": "The energy to part the interface into two relaxed slabs, with the film still strained.", "shortest_distance_across_A": "The shortest distance between an atom of the substrate and one of the film.", "interface_dipole_eV": "How far joining raises the film's levels against the substrate's, from where a common vacuum level puts them."}, "search": ["the learned potential PET-MAD, with D3's dispersion, relaxed 32 placings of 2 pairs of endings, and has a work of separation of 0.40 J/m² for this one", "AgGaS₂ ends, before relaxing and in one cell of its face, in S, Ga at 0.5 Å, S at 0.8 Å, Ga at 1.2 Å", "HfSiS ends, before relaxing and in one cell of its face, in S, Hf at 0.9 Å"], "other_endings": ["in the same DFT with AgGaS₂ ending in Ag, S at 0.4 Å, AgS at 0.9 Å, Ga at 1.5 Å, which ranks 0.08 J/m² behind: electron barrier 0.74 eV, hole barrier 1.53 eV, dipole −0.33 eV and work of separation 0.29 J/m², with a bare ionisation energy of 6.60 eV for AgGaS₂ and S–Ag nearest across (its joined cell's furthest atom, of Ga, moved 0.72 Å)"], "bonding": "shortest distance across 2.35 Å (S–Ga, the film's atom first); contacts within 1.17 times their covalent radii and 0.7 Å of both atoms' shortest: S–Ga 1.7 per nm² at 2.35–2.50 Å, Hf–S 2.6 per nm² at 2.75–2.79 Å", "structure": {"cell_A": [[2.867, 10.029, 0.0], [-11.469, 0.0, 0.0], [0.0, 0.0, 51.84]], "symbols": "Ag S Ag S Ga S Ga S Ag S Ag S Ga S Ga S Ag S Ag S Ga S Ga S Ag S Ag S Ga S Ga S Ag S Ag S Ga S Ga S Ag S Ag S Ga S Ga S Ag S Ag S Ga S Ga S Ag S Ag S Ga S Ga S Ag S Ag S Ga S Ga S Ag S Ag S Ga S Ga S Ag S Ag S Ga S Ga S Ag S Ag S Ga S Ga S Ag S Ag S Ga S Ga S Ag S Ag S Ga S Ga S Ag S Ag S Ga S Ga S Ag S Ag S Ga S Ga S S Hf Si Si Hf S S Hf Si Si Hf S S Hf Si Si Hf S S Hf Si Si Hf S S Hf Si Si Hf S S Hf Si Si Hf S S Hf Si Si Hf S S Hf Si Si Hf S S Hf Si Si Hf S S Hf Si Si Hf S S Hf Si Si Hf S S Hf Si Si Hf S S Hf Si Si Hf S S Hf Si Si Hf S S Hf Si Si Hf S S Hf Si Si Hf S S Hf Si Si Hf S S Hf Si Si Hf S", "substrate_atoms": 128, "positions_from_the_learned_potential_A": [[-5.87, 9.1, 7.17], [-7.67, 7.72, 6.51], [-6.27, 5.86, 7.46], [-1.44, 3.57, 6.97], [-6.16, 2.17, 8.22], [-1.18, 0.06, 8.33], [-2.81, 8.09, 8.51], [-4.3, 6.39, 9.02], [-2.66, 4.34, 9.05], [-4.5, 2.53, 9.68], [-2.99, 0.53, 10.12], [-7.21, 8.45, 10.35], [-5.7, 6.78, 10.78], [-6.98, 4.91, 11.14], [-5.74, 3.06, 11.55], [-1.43, 1.33, 12.01], [-2.87, 9.28, 12.27], [-4.52, 7.39, 12.64], [-2.87, 5.49, 13.01], [-4.3, 3.42, 13.26], [-2.87, 1.71, 13.74], [-6.95, 9.85, 14.11], [-5.73, 7.95, 14.48], [-7.17, 6.25, 14.96], [-5.73, 4.17, 15.22], [-1.65, 2.28, 15.59], [-5.73, 0.38, 15.96], [-4.3, 8.33, 16.21], [-2.87, 6.63, 16.69], [-4.08, 4.74, 17.06], [-2.87, 2.84, 17.43], [-4.3, 1.14, 17.91], [-5.73, 9.09, 18.17], [-7.39, 7.2, 18.54], [-5.73, 5.3, 18.9], [-1.43, 3.22, 19.16], [-5.73, 1.52, 19.64], [-4.08, 9.65, 20.01], [-2.87, 7.76, 20.38], [-4.3, 6.06, 20.86], [-2.87, 3.98, 21.12], [-4.52, 2.08, 21.48], [-2.87, 0.19, 21.85], [-7.17, 8.14, 22.11], [-5.73, 6.44, 22.59], [-6.95, 4.54, 22.96], [-5.73, 2.65, 23.33], [-1.43, 0.95, 23.81], [-2.87, 8.9, 24.06], [-4.54, 7.01, 24.44], [-3.14, 4.92, 24.49], [-4.52, 3.02, 25.25], [-2.91, 1.43, 25.47], [-6.92, 9.38, 25.89], [-5.69, 7.52, 26.35], [-6.87, 5.6, 27.1], [-5.34, 3.04, 27.83], [-1.31, 2.22, 26.83], [-5.44, 0.08, 28.17], [-4.23, 8.03, 28.05], [-2.76, 6.41, 27.95], [-2.44, 4.9, 29.46], [-1.78, 2.55, 29.02], [-3.8, 1.72, 29.44], [-0.14, 9.1, 7.17], [-1.93, 7.72, 6.51], [-0.54, 5.86, 7.46], [-7.17, 3.57, 6.97], [-0.43, 2.17, 8.22], [-6.92, 0.06, 8.33], [-8.55, 8.09, 8.51], [1.43, 6.39, 9.02], [-8.4, 4.34, 9.05], [-10.24, 2.53, 9.68], [-8.73, 0.53, 10.12], [-1.47, 8.45, 10.35], [0.03, 6.78, 10.78], [-1.25, 4.91, 11.14], [-0.0, 3.06, 11.55], [-7.17, 1.33, 12.01], [-8.6, 9.28, 12.27], [1.22, 7.39, 12.64], [-8.6, 5.49, 13.01], [-10.04, 3.42, 13.26], [-8.6, 1.71, 13.74], [-1.22, 9.85, 14.11], [0.0, 7.95, 14.48], [-1.43, 6.25, 14.96], [0.0, 4.17, 15.22], [-7.39, 2.28, 15.59], [0.0, 0.38, 15.96], [1.43, 8.33, 16.21], [-8.6, 6.63, 16.69], [-9.82, 4.74, 17.06], [-8.6, 2.84, 17.43], [-10.04, 1.14, 17.91], [0.0, 9.09, 18.17], [-1.65, 7.2, 18.54], [0.0, 5.3, 18.9], [-7.17, 3.22, 19.16], [0.0, 1.52, 19.64], [1.65, 9.65, 20.01], [-8.6, 7.76, 20.38], [1.43, 6.06, 20.86], [-8.6, 3.98, 21.12], [-10.25, 2.08, 21.48], [-8.6, 0.19, 21.85], [-1.43, 8.14, 22.11], [0.0, 6.44, 22.59], [-1.22, 4.54, 22.96], [0.0, 2.65, 23.33], [-7.17, 0.95, 23.81], [-8.6, 8.9, 24.06], [1.32, 6.98, 24.39], [-8.41, 5.17, 25.08], [-9.84, 3.03, 24.91], [-8.55, 1.27, 25.6], [-1.22, 9.57, 25.98], [0.06, 7.71, 26.15], [-1.46, 6.01, 26.21], [0.3, 4.25, 26.64], [-7.7, 1.74, 27.68], [2.5, 9.82, 27.24], [1.34, 7.75, 28.04], [-8.97, 5.85, 27.85], [-10.18, 4.29, 28.97], [-9.48, 2.13, 29.03], [0.07, 0.96, 29.48], [1.93, 7.47, 45.33], [0.65, 9.7, 44.38], [2.41, 9.14, 42.27], [0.18, 8.03, 42.26], [1.93, 7.47, 40.15], [0.65, 9.7, 39.28], [1.93, 7.47, 37.37], [0.65, 9.7, 36.5], [2.41, 9.15, 34.39], [0.18, 8.03, 34.39], [1.95, 7.49, 32.3], [0.65, 9.62, 31.35], [-1.58, 8.59, 45.33], [-5.72, 0.79, 44.38], [-3.97, 0.23, 42.27], [-3.33, 9.14, 42.26], [-1.58, 8.58, 40.15], [-5.72, 0.78, 39.28], [-1.58, 8.58, 37.37], [-5.72, 0.78, 36.5], [-3.97, 0.23, 34.38], [-3.33, 9.14, 34.39], [-1.57, 8.57, 32.3], [-5.85, 0.72, 31.35], [-5.08, 9.7, 45.33], [-9.22, 1.9, 44.38], [-7.47, 1.34, 42.27], [-9.7, 0.23, 42.26], [-5.08, 9.7, 40.15], [-9.22, 1.9, 39.28], [-5.08, 9.7, 37.37], [-9.22, 1.9, 36.5], [-7.48, 1.34, 34.41], [-9.71, 0.23, 34.37], [-5.08, 9.64, 32.31], [-9.08, 1.93, 31.36], [0.97, 4.13, 45.33], [-0.3, 6.36, 44.38], [1.45, 5.8, 42.27], [-0.78, 4.69, 42.26], [0.97, 4.13, 40.15], [-0.3, 6.36, 39.28], [0.97, 4.13, 37.37], [-0.3, 6.36, 36.5], [1.45, 5.81, 34.4], [-0.79, 4.69, 34.36], [0.99, 4.21, 32.26], [-0.24, 6.41, 31.37], [-2.53, 5.24, 45.33], [-3.81, 7.47, 44.38], [-2.05, 6.91, 42.27], [-4.28, 5.8, 42.26], [-2.53, 5.24, 40.15], [-3.81, 7.47, 39.28], [-2.53, 5.24, 37.37], [-3.81, 7.47, 36.5], [-2.05, 6.9, 34.39], [-4.28, 5.79, 34.38], [-2.56, 5.26, 32.18], [-3.8, 7.49, 31.35], [-6.04, 6.36, 45.33], [-7.31, 8.59, 44.38], [-5.56, 8.03, 42.27], [-7.79, 6.91, 42.26], [-6.04, 6.36, 40.15], [-7.31, 8.58, 39.28], [-6.04, 6.36, 37.37], [-7.31, 8.58, 36.5], [-5.56, 8.02, 34.43], [-7.79, 6.92, 34.39], [-6.03, 6.37, 32.31], [-7.26, 8.53, 31.31], [0.02, 0.78, 45.33], [-1.26, 3.01, 44.38], [0.49, 2.46, 42.27], [-1.74, 1.34, 42.26], [0.02, 0.78, 40.15], [-1.26, 3.01, 39.28], [0.02, 0.78, 37.37], [-1.26, 3.01, 36.5], [0.5, 2.46, 34.35], [-1.74, 1.34, 34.35], [0.02, 0.75, 32.19], [-1.25, 3.01, 31.42], [-3.49, 1.9, 45.33], [-4.76, 4.13, 44.38], [-3.01, 3.57, 42.27], [-5.24, 2.46, 42.26], [-3.49, 1.9, 40.15], [-4.76, 4.13, 39.28], [-3.49, 1.9, 37.37], [-4.76, 4.13, 36.5], [-3.02, 3.57, 34.35], [-5.24, 2.45, 34.38], [-3.58, 1.87, 32.17], [-4.91, 4.18, 31.35], [-6.99, 3.01, 45.33], [-8.27, 5.24, 44.38], [-6.52, 4.69, 42.27], [-8.74, 3.57, 42.26], [-6.99, 3.01, 40.15], [-8.27, 5.24, 39.28], [-6.99, 3.01, 37.37], [-8.27, 5.24, 36.5], [-6.52, 4.7, 34.43], [-8.75, 3.58, 34.38], [-6.96, 3.04, 32.33], [-8.21, 5.29, 31.36]], "relaxed_positions_A": [[-5.87, 9.1, 7.17], [-7.67, 7.72, 6.51], [-6.27, 5.86, 7.46], [-1.44, 3.57, 6.97], [-6.16, 2.17, 8.22], [-1.18, 0.06, 8.33], [-2.81, 8.09, 8.51], [-4.3, 6.39, 9.02], [-2.66, 4.34, 9.05], [-4.5, 2.53, 9.68], [-2.99, 0.53, 10.12], [-7.21, 8.45, 10.35], [-5.7, 6.78, 10.78], [-6.98, 4.91, 11.14], [-5.74, 3.06, 11.55], [-1.43, 1.33, 12.01], [-2.87, 9.28, 12.27], [-4.52, 7.39, 12.64], [-2.87, 5.49, 13.01], [-4.3, 3.42, 13.26], [-2.87, 1.71, 13.74], [-6.95, 9.85, 14.11], [-5.73, 7.95, 14.48], [-7.17, 6.25, 14.96], [-5.73, 4.17, 15.22], [-1.65, 2.28, 15.59], [-5.73, 0.38, 15.96], [-4.3, 8.33, 16.21], [-2.87, 6.63, 16.69], [-4.08, 4.74, 17.06], [-2.87, 2.84, 17.43], [-4.3, 1.14, 17.91], [-5.73, 9.09, 18.17], [-7.39, 7.2, 18.54], [-5.73, 5.3, 18.9], [-1.43, 3.22, 19.16], [-5.73, 1.52, 19.64], [-4.08, 9.65, 20.01], [-2.87, 7.76, 20.38], [-4.3, 6.06, 20.86], [-2.87, 3.98, 21.12], [-4.52, 2.08, 21.48], [-2.87, 0.19, 21.85], [-7.17, 8.14, 22.11], [-5.73, 6.44, 22.59], [-6.95, 4.54, 22.96], [-5.73, 2.65, 23.33], [-1.43, 0.95, 23.81], [-2.87, 8.9, 24.06], [-4.54, 7.01, 24.44], [-3.14, 4.91, 24.52], [-4.53, 3.01, 25.25], [-2.91, 1.42, 25.49], [-6.92, 9.41, 25.86], [-5.69, 7.57, 26.34], [-6.89, 5.65, 27.06], [-5.32, 2.94, 27.86], [-1.31, 2.18, 26.83], [-5.4, -0.01, 28.29], [-4.24, 8.05, 28.04], [-2.78, 6.41, 27.98], [-2.44, 4.88, 29.44], [-1.75, 2.53, 29.04], [-3.78, 1.68, 29.43], [-0.14, 9.1, 7.17], [-1.93, 7.72, 6.51], [-0.54, 5.86, 7.46], [-7.17, 3.57, 6.97], [-0.43, 2.17, 8.22], [-6.92, 0.06, 8.33], [-8.55, 8.09, 8.51], [1.43, 6.39, 9.02], [-8.4, 4.34, 9.05], [-10.24, 2.53, 9.68], [-8.73, 0.53, 10.12], [-1.47, 8.45, 10.35], [0.03, 6.78, 10.78], [-1.25, 4.91, 11.14], [-0.0, 3.06, 11.55], [-7.17, 1.33, 12.01], [-8.6, 9.28, 12.27], [1.22, 7.39, 12.64], [-8.6, 5.49, 13.01], [-10.04, 3.42, 13.26], [-8.6, 1.71, 13.74], [-1.22, 9.85, 14.11], [0.0, 7.95, 14.48], [-1.43, 6.25, 14.96], [0.0, 4.17, 15.22], [-7.39, 2.28, 15.59], [0.0, 0.38, 15.96], [1.43, 8.33, 16.21], [-8.6, 6.63, 16.69], [-9.82, 4.74, 17.06], [-8.6, 2.84, 17.43], [-10.04, 1.14, 17.91], [0.0, 9.09, 18.17], [-1.65, 7.2, 18.54], [0.0, 5.3, 18.9], [-7.17, 3.22, 19.16], [0.0, 1.52, 19.64], [1.65, 9.65, 20.01], [-8.6, 7.76, 20.38], [1.43, 6.06, 20.86], [-8.6, 3.98, 21.12], [-10.25, 2.08, 21.48], [-8.6, 0.19, 21.85], [-1.43, 8.14, 22.11], [0.0, 6.44, 22.59], [-1.22, 4.54, 22.96], [0.0, 2.65, 23.33], [-7.17, 0.95, 23.81], [-8.6, 8.9, 24.06], [1.31, 6.97, 24.4], [-8.36, 5.2, 25.05], [-9.84, 3.06, 24.89], [-8.56, 1.3, 25.6], [-1.22, 9.56, 25.97], [0.06, 7.69, 26.16], [-1.49, 6.03, 26.22], [0.23, 4.24, 26.61], [-7.69, 1.75, 27.68], [2.53, 9.82, 27.25], [1.33, 7.78, 28.05], [-8.91, 5.91, 27.99], [-10.2, 4.32, 28.9], [-9.46, 2.16, 29.06], [0.1, 0.98, 29.47], [1.93, 7.47, 45.37], [0.65, 9.7, 44.42], [2.4, 9.14, 42.32], [0.17, 8.03, 42.3], [1.93, 7.47, 40.19], [0.65, 9.7, 39.33], [1.93, 7.47, 37.41], [0.65, 9.7, 36.55], [2.41, 9.16, 34.42], [0.18, 8.03, 34.42], [1.94, 7.49, 32.32], [0.64, 9.62, 31.36], [-1.58, 8.59, 45.37], [-5.72, 0.79, 44.42], [-3.97, 0.23, 42.32], [-3.33, 9.14, 42.3], [-1.58, 8.59, 40.19], [-5.72, 0.78, 39.33], [-1.58, 8.59, 37.41], [-5.72, 0.79, 36.55], [-3.97, 0.23, 34.41], [-3.32, 9.14, 34.42], [-1.57, 8.56, 32.32], [-5.85, 0.71, 31.36], [-5.08, 9.7, 45.37], [-9.22, 1.9, 44.42], [-7.47, 1.34, 42.32], [-9.7, 0.23, 42.3], [-5.08, 9.7, 40.19], [-9.22, 1.9, 39.33], [-5.08, 9.7, 37.41], [-9.22, 1.9, 36.55], [-7.47, 1.34, 34.43], [-9.7, 0.24, 34.39], [-5.07, 9.64, 32.34], [-9.07, 1.96, 31.37], [0.97, 4.13, 45.37], [-0.3, 6.36, 44.42], [1.45, 5.8, 42.32], [-0.78, 4.69, 42.3], [0.97, 4.13, 40.19], [-0.3, 6.36, 39.33], [0.97, 4.13, 37.41], [-0.3, 6.36, 36.55], [1.45, 5.81, 34.43], [-0.79, 4.68, 34.39], [0.99, 4.21, 32.28], [-0.25, 6.41, 31.37], [-2.53, 5.24, 45.37], [-3.81, 7.47, 44.42], [-2.06, 6.91, 42.32], [-4.29, 5.8, 42.3], [-2.53, 5.24, 40.19], [-3.81, 7.47, 39.33], [-2.53, 5.24, 37.41], [-3.81, 7.47, 36.55], [-2.05, 6.9, 34.41], [-4.28, 5.79, 34.41], [-2.56, 5.25, 32.2], [-3.79, 7.49, 31.36], [-6.04, 6.36, 45.37], [-7.31, 8.59, 44.42], [-5.56, 8.03, 42.32], [-7.79, 6.92, 42.3], [-6.04, 6.36, 40.19], [-7.31, 8.58, 39.33], [-6.04, 6.36, 37.41], [-7.31, 8.59, 36.55], [-5.55, 8.02, 34.45], [-7.79, 6.92, 34.42], [-6.03, 6.36, 32.33], [-7.25, 8.54, 31.31], [0.02, 0.79, 45.37], [-1.26, 3.01, 44.42], [0.49, 2.46, 42.32], [-1.74, 1.34, 42.3], [0.02, 0.78, 40.19], [-1.26, 3.01, 39.33], [0.02, 0.78, 37.41], [-1.26, 3.01, 36.55], [0.5, 2.45, 34.38], [-1.74, 1.34, 34.37], [0.02, 0.75, 32.21], [-1.25, 3.01, 31.44], [-3.49, 1.9, 45.37], [-4.76, 4.13, 44.42], [-3.01, 3.57, 42.32], [-5.24, 2.46, 42.3], [-3.49, 1.9, 40.19], [-4.76, 4.13, 39.33], [-3.49, 1.9, 37.41], [-4.76, 4.13, 36.55], [-3.02, 3.57, 34.38], [-5.24, 2.44, 34.4], [-3.57, 1.87, 32.19], [-4.9, 4.17, 31.37], [-6.99, 3.01, 45.37], [-8.27, 5.24, 44.42], [-6.52, 4.69, 42.32], [-8.75, 3.57, 42.3], [-6.99, 3.01, 40.19], [-8.27, 5.24, 39.33], [-6.99, 3.01, 37.41], [-8.27, 5.24, 36.55], [-6.52, 4.7, 34.45], [-8.75, 3.58, 34.4], [-6.95, 3.05, 32.35], [-8.22, 5.3, 31.34]], "largest_force_eV_per_A": 0.029}, "notes_on_the_results": {"warnings": ["HfSiS has few states at its Fermi level, which its faces, strain or doping can therefore move, and it's calculated without spin–orbit coupling.", "The joined cell has rearranged, moving an atom of S in AgGaS₂ by 1.8 Å, and another search could end elsewhere."]}, "run_times": ["structure search with the learned potential PET-MAD and D3 (236 atoms): 544 s on 16 vCPUs (AMD EPYC).", "r²SCAN+rVV10 potentials and edges of a bulk crystal in our DFT code (8 atoms): 6 s on 16 vCPUs (AMD EPYC).", "HSE06 band edges of a bulk crystal in our DFT code (8 atoms): 11 s on 16 vCPUs (AMD EPYC).", "r²SCAN+rVV10 relaxation of a slab in our DFT code, 5 runs (108 to 236 atoms): 47 to 1,251 s each on 16 vCPUs (AMD EPYC).", "r²SCAN+rVV10 single point of a slab in our DFT code, 2 runs (236 atoms): 742 to 779 s each on 60 vCPUs (Intel Xeon).", "r²SCAN+rVV10 single point of a slab in our DFT code, 3 runs (108 to 128 atoms): 91 to 366 s each on 16 vCPUs (AMD EPYC)."]}